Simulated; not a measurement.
{"reaction": "WCl5 + CH3SH → W(CH3S)Cl4 + HCl", "what": "Protolysis in the gas: the CH3S of CH3SH takes the place of Cl on W, and that leaves with its H.", "about": "One reaction of two uncharged molecules in the gas. The first is a precursor for atomic layer or chemical vapour deposition, a fragment of one or the product of its earlier exchanges, and the other a co-reactant, etchant, by-product or radical that it may meet. Such reactions run where doses overlap, and are only analogues of those on a surface. The reaction was listed by rule, so the same pair may react faster in another way, and its molecules may never have been made. Each is taken as a monomer, though some, such as BH3 and many of Al's, dimerise. Formulas show which atoms are joined, and no multiple bonds.", "method": {"program": "PySCF 2.15.1, in Gaussian basis sets with density fitting. Elements beyond Kr have scalar-relativistic core potentials, and lighter ones no relativity.", "search": "The learned potential OrbMol-v2 searched each molecule's shapes, conformers and spins. It sought the path from random guesses with the bonds half made, and by drawing the free molecules together, and followed each saddle down on both sides. Isomers of one complex are taken to interconvert freely.", "structures": "The lowest few forms of each molecule and the lowest path's saddles were relaxed in ωB97X-D3(BJ), in def2-TZVP with def2-SVP on C and H. So were that path's intermediates, and the reactants' complex and the deepest one where the potential binds them by over 34 kJ/mol, in one whole spin. That functional also gave the harmonic vibrations (by finite differences), the dipoles, the Mayer bond orders and the Hirshfeld charges, whose free atoms are spherical, spin-restricted Hartree–Fock ones.", "energies": "Single points on those structures in def2-TZVPD, with no counterpoise correction. ωB97M-V is the main method, and each molecule has the spin that is lowest in it. Open shells are unrestricted, and so is a singlet saddle, pair's complex or molecule with a partly filled d shell, where ωB97X-D3(BJ) finds that lower. Those states were tested for stability only in that functional, from which the others start. The d⁰ molecules of Cr, Ru and Os were tested too, unless a doubt says otherwise, but are taken as open shells only where all four functionals prefer that by 8 kJ/mol or more, since exact exchange favours it. Other singlet molecules are restricted and untested. r²SCAN has no exact exchange, and usually puts barriers too low. Spin–orbit coupling is left out, but for the levels of free O, OH and halogen atoms, which are from separate first-order PBE0 runs in our DFT code.", "CCSD(T)": "On restricted Hartree–Fock orbitals with a frozen core, in def2-TZVPP, plus MP2's change on going to def2-QZVPP. It isn't extrapolated to a complete basis. Transition metals' outer s and p shells, and the d shells of Ga to Br and In to I, are correlated in these valence bases with no counterpoise correction, which overbinds their saddles and complexes (by up to 26 kJ/mol, or 39%, in a few tests in MP2).", "thermal_terms": "Ideal gases at 1 bar, of rigid rotors with unscaled harmonic vibrations, each in one conformer. The entropy of modes under about 100 cm⁻¹ is damped by Grimme's formula. All the methods share these terms.", "rates": "Transition-state theory from the free reactants over each saddle, with Eckart's tunnelling. That is in series with their meeting, as hard spheres 5 Å across, and with the products' parting, by detailed balance with such a meeting (or for a single product, with its falling apart at kT/h). They're forward rates, in the limit of high pressure, with any complex in a steady state. An error of 10 kJ/mol changes one eightfold at 300 °C. The shared entropies' error can be tenfold too, and isn't in the spread."}, "known_errors": ["Against measurements on small molecules, ωB97M-V missed three of our five marks. Its reaction enthalpies are off by 7 kJ/mol on average (8%) in 27 cases with no transition metal, which passed, and by 20 (24%) in 14 with one, which missed. Its 16 rates of abstraction are off threefold on average, which passed. Its 12 other rates are off twentyfold, and their changes between like cases by 106%, which missed. The worst are its only two of transition metals: Ti(NMe2)4 with NH3 is ten million times too slow, for no known reason, and Fe(CO)4 with H2, which changes spin, 20,000 times too fast. Its 20 activation energies are off by 7 kJ/mol (42%), which missed. In that order CCSD(T), which lacks that Ti case, is off by 6%, 16%, elevenfold, eightfold and 21%. Four more cases have no calculated rate. Nearly all the rates are of silanes and germanes, and none is of Mo, W, Ru, Rh or Ir, nor of an exchange between centres, a silylation, an addition to an oxo or a transfer of O.", "In 47 random cases with a rate, most of them small, a separate search from other random starts gave one over ten times higher in 1 (2%), by 300,000 times, and over ten times lower in 2.", "DFT refines only the potential's lowest saddle for a stage, unless that fails. "], "molecules": {"WCl5": {"spin": "doublet", "reacting_bonds": ["W–Cl 2.30 Å, order 1.10"], "charges_e": ["W +0.51"], "dipole_D": 0.77, "symmetry_number": 6}, "CH3SH": {"spin": "singlet", "reacting_bonds": ["H–S 1.34 Å, order 0.98"], "dipole_D": 1.59, "symmetry_number": 1}, "W(CH3S)Cl4": {"spin": "doublet", "reacting_bonds": ["W–S 2.23 Å, order 1.47"], "charges_e": ["W +0.46"], "dipole_D": 2.71, "symmetry_number": 1}, "HCl": {"spin": "singlet", "reacting_bonds": ["H–Cl 1.28 Å, order 0.99"], "dipole_D": 1.26, "symmetry_number": 1}}, "reaction_enthalpy_at_298_K_kJ_mol": {"ωB97M-V": -27.2, "PW6B95-D3(BJ)": -32.9, "PBE0-D3(BJ)": -34.9, "r²SCAN-D4": -33.8, "CCSD(T)": -37.0, "range": "9.8 kJ/mol, 30% of their mean size", "signs": "agree"}, "of_which_zero_point_kJ_mol": -2.4, "reaction_entropy_at_298_K_J_mol_K": -17.9, "ωB97M-V_reaction_free_energy_at_1_bar_kJ_mol": {"100 °C": -20.6, "200 °C": -19.0, "300 °C": -17.6, "400 °C": -16.3}, "paths": [{"whole_spin": "doublet", "tries": 216, "path": "The lowest found. A lower one may exist.", "stages": [{"saddle_between": "the reactants' complex and the products' complex, by descents in DFT", "imaginary_mode_cm-1": "520i", "enthalpy_over_the_free_reactants_at_298_K_kJ_mol": {"ωB97M-V": 8.8, "PW6B95-D3(BJ)": 0.0, "PBE0-D3(BJ)": -10.3, "r²SCAN-D4": -9.8, "CCSD(T)": 1.8, "range": "19.1 kJ/mol, of values near zero", "signs": "differ"}, "of_which_zero_point_kJ_mol": -3.2, "entropy_at_298_K_J_mol_K": -169.7, "parting": ["W–Cl 2.65 Å, order 0.47", "H–S 1.74 Å, order 0.34"], "forming": ["W–S 2.44 Å, order 0.89", "H–Cl 1.45 Å, order 0.59"], "charge_on_the_first_reactants_atoms_e": -0.11, "spin_on_them": 1.01, "structure_Å": "W 0.00 0.00 0.00; Cl -1.89 -1.59 -0.97; Cl 1.13 -1.92 -0.18; Cl 1.51 1.41 0.87; Cl -0.86 -0.36 2.10; Cl 0.50 0.80 -2.09; C -2.31 2.01 -1.74; H -1.54 2.75 -1.97; H -2.30 1.22 -2.50; H -3.30 2.49 -1.71; S -2.05 1.32 -0.09; H -2.44 -0.33 -0.52"}], "lowest_complexes_found": [{"what": "the reactants' complex", "enthalpy_over_the_free_reactants_at_298_K_kJ_mol": {"ωB97M-V": -73.1, "PW6B95-D3(BJ)": -75.7, "PBE0-D3(BJ)": -77.9, "r²SCAN-D4": -73.2, "range": "4.8 kJ/mol, 6% of their mean size", "signs": "agree"}, "entropy_at_298_K_J_mol_K": -158.8, "parting": ["W–Cl 2.28 Å, order 1.10", "H–S 1.34 Å, order 0.94"], "forming": ["W–S 2.61 Å, order 0.54", "H–Cl 2.77 Å, order 0.00"], "charge_on_the_first_reactants_atoms_e": -0.28, "spin_on_them": 0.98}]}], "rates": {"°C": [100, 200, 300, 400], "log10_rate_constant_cm3_per_molecule_and_s": {"ωB97M-V": [-16.4, -16.0, -15.7, -15.4], "PW6B95-D3(BJ)": [-15.2, -15.0, -14.9, -14.7], "PBE0-D3(BJ)": [-13.8, -13.9, -14.0, -13.9], "r²SCAN-D4": [-13.9, -14.0, -14.0, -14.0], "CCSD(T)": [-15.5, -15.2, -15.0, -14.9], "range": [2.6, 2.1, 1.7, 1.5]}, "ωB97M-V_log10_chance_per_collision": [-7.0, -6.6, -6.3, -6.0], "ωB97M-V_limited_at_300_°C_by": "a saddle", "ωB97M-V_tunnelling_factor_at_the_highest_saddle": [1.2, 1.1, 1.1, 1.1]}, "doubts": ["An open 5d shell has strong spin–orbit coupling, which is left out, and can move these energies by tens of kJ/mol."], "run_times": ["search over shapes, conformers and spins, with the learned potential OrbMol-v2, 4 runs (2 to 10 atoms): 10 to 28 s each on 4 vCPUs (AMD EPYC).", "ωB97X-D3(BJ) relaxations and vibrations, and single points in four functionals, in PySCF (6 atoms): 1,793 s on 16 vCPUs (AMD EPYC).", "ωB97X-D3(BJ) relaxations and vibrations, and single points in four functionals, in PySCF, 2 runs (2 to 6 atoms): 8 to 39 s each on 4 vCPUs (AMD EPYC).", "ωB97X-D3(BJ) relaxations and vibrations, and single points in four functionals, in PySCF (10 atoms): 2,639 s on 8 vCPUs (AMD EPYC).", "search for a reaction's path, with the learned potential OrbMol-v2, 2 runs (12 atoms): 265 to 479 s each on 16 vCPUs (AMD EPYC).", "ωB97X-D3(BJ) saddle search and vibrations, and single points in four functionals, in PySCF (12 atoms): 6,929 s on 16 vCPUs (AMD EPYC).", "ωB97X-D3(BJ) relaxation of a complex, its vibrations, and single points in four functionals, in PySCF (12 atoms): 1,963 s on 16 vCPUs (AMD EPYC).", "CCSD(T) in PySCF, with no result as it passed its time limit: 24,004 s on 32 vCPUs (AMD EPYC).", "CCSD(T) in a triple-zeta basis, and MP2 in that and a quadruple-zeta one, in PySCF (12 atoms): 17,358 s on 60 vCPUs (AMD EPYC).", "CCSD(T) in a triple-zeta basis, and MP2 in that and a quadruple-zeta one, in PySCF (6 atoms): 5,439 s on 16 vCPUs (AMD EPYC).", "CCSD(T) in a triple-zeta basis, and MP2 in that and a quadruple-zeta one, in PySCF, 2 runs (2 to 6 atoms): 4 to 28 s each on 4 vCPUs (AMD EPYC).", "CCSD(T) in a triple-zeta basis, and MP2 in that and a quadruple-zeta one, in PySCF (10 atoms): 13,493 s on 32 vCPUs (Intel Xeon)."]}